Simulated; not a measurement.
{"formula": "YHf3F15", "space_group": "P-1", "property": "Bader charges", "method": {"name": "r²SCAN, with Bader's analysis of the density", "program": "our DFT code", "known_error": "In our tests on over 100 crystals, our DFT code's and VASP's mean charges of an element differed by 0.01 e in the median, and by about 0.3 e at most, in perchlorates, where our DFT code's match a calculation with all the electrons."}, "notes": ["A Bader charge is not an oxidation state: in a salt it's usually smaller, and in an alloy it also counts how the atoms share the space.", "Our own script averages the atoms' charges, and gives any maximum of the density on a bond between two like atoms of a non-metal or metalloid to those atoms.", "The values leave out spin–orbit coupling.", "The remaining notes are on the crystal's structure and ground state.", "The gap of a halide in r²SCAN is typically 25 to 35% too narrow, by our tests."], "values": {"mean_charges_e": {"Y": 2.46, "Hf": 2.96, "F": -0.76}, "mean_basin_volumes_Å3": {"Y": 11.5, "Hf": 9.4, "F": 13.8}}, "structure": {"cell": {"a": 8.049, "b": 8.051, "c": 16.115, "alpha": 100.04, "beta": 100.15, "gamma": 100.01}, "sites": [["Y", "2i", 0.1761, 0.3233, 0.3743], ["Y", "2i", 0.3187, 0.7515, 0.088], ["Hf", "2i", 0.1802, 0.3246, 0.8737], ["Hf", "2i", 0.2453, 0.2508, 0.1229], ["Hf", "2i", 0.2462, 0.8241, 0.3392], ["Hf", "2i", 0.2536, 0.2519, 0.6254], ["Hf", "2i", 0.2552, 0.8234, 0.8373], ["Hf", "2i", 0.325, 0.7528, 0.5875], ["F", "2i", 0.0038, 0.7772, 0.3895], ["F", "2i", 0.0122, 0.773, 0.889], ["F", "2i", 0.0287, 0.7478, 0.2327], ["F", "2i", 0.0352, 0.6804, 0.0773], ["F", "2i", 0.0497, 0.7571, 0.7368], ["F", "2i", 0.0657, 0.6897, 0.5743], ["F", "2i", 0.1475, 0.0372, 0.3388], ["F", "2i", 0.1562, 0.0537, 0.8433], ["F", "2i", 0.18, 0.5651, 0.3232], ["F", "2i", 0.1905, 0.5525, 0.8235], ["F", "2i", 0.2089, 0.9962, 0.1075], ["F", "2i", 0.2281, 0.2246, 0.995], ["F", "2i", 0.2263, 0.2158, 0.4988], ["F", "2i", 0.23, 0.9952, 0.615], ["F", "2i", 0.2481, 0.5316, 0.9754], ["F", "2i", 0.2543, 0.5468, 0.4855], ["F", "2i", 0.2713, 0.5051, 0.1409], ["F", "2i", 0.2738, 0.5062, 0.6391], ["F", "2i", 0.2785, 0.2724, 0.2496], ["F", "2i", 0.2805, 0.2755, 0.7538], ["F", "2i", 0.312, 0.8512, 0.474], ["F", "2i", 0.3199, 0.8564, 0.9669], ["F", "2i", 0.3426, 0.8259, 0.2328], ["F", "2i", 0.3524, 0.8108, 0.7211], ["F", "2i", 0.439, 0.3504, 0.9064], ["F", "2i", 0.4586, 0.0257, 0.865], ["F", "2i", 0.4611, 0.3481, 0.4077], ["F", "2i", 0.4626, 0.0358, 0.3808], ["F", "2i", 0.4901, 0.7225, 0.3638], ["F", "2i", 0.4952, 0.7219, 0.8606]], "relaxed_in": "r²SCAN", "starting_structure": "a guess, made by putting other elements into another crystal's structure, and relaxing or resizing it with learned potentials"}, "ground_state": {"method": "r²SCAN", "program": "our DFT code", "energy_above_hull_meV_per_atom": 0, "magnetic_order": "none"}, "run_times": {"this_property": ["Our DFT code, r²SCAN single point with Bader charges (76 atoms, 40 k-points): 1.8 min on 16 vCPUs (Intel Xeon)."]}}